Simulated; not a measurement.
{"series": "The 180° wall on (010), with the tetragonal pattern reversed and the polar layers in register, which is locally Pbca, moving so that the threefold oxygens pass through the cations' plane, into the next tetrahedron along c, with La in place of a cation paired with a vacancy of O, with a charge of +1, at (0, 0, 0) and (0.25, −0.25, 0.25) of the non-polar parent's cell, in a supercell of 168 sites", "what_changes": "the crystal", "about": "These values are gathered from the members' own records, and the series may have further members that aren't given here. A pair of members is compared in the methods that have both. The methods disagree on it if two put it in opposite orders, each by more than any stated margin, and it's otherwise too close to tell if one is within that margin. Signs are counted likewise. A percentage is null where the mean size is within the margin. Agreement between methods doesn't show that they're right.", "quantities": [{"quantity": "the defect's binding energy to the wall, in eV", "methods_and_checks": ["Plane-wave PAW DFT at 0 K in the DFT code. The structures are r²SCAN+rVV10's, and the other methods are single points on those, scaled to their own lattices. No measured binding energy was found. In cells of 1.5 to 2.25 times the area, those of 54 cases in wurtzites changed on average by 7% of their mean size (one more took another form), three in PbTiO₃ by 27% and nine in HfO₂ by 23%."], "members": [{"member": "HfO₂", "note": "Deep in A the search also found a form that is 0.71 eV lower in r²SCAN+rVV10. It isn't counted, since an atom had hopped or too much of the host had moved, so the form that is counted is only metastable. Deep in B the search also found a form that is 0.71 eV lower in r²SCAN+rVV10. It isn't counted, since an atom had hopped or too much of the host had moved, so the form that is counted is only metastable.", "r²SCAN+rVV10": 0.068, "r²SCAN": 0.068, "PBEsol": 0.064, "LDA": 0.065, "HSE06": 0.063}, {"member": "Hf₀.₅Zr₀.₅O₂ (ordered, in planes that alternate along c)", "note": "Deep in A the search also found a form that is 0.79 eV lower in r²SCAN+rVV10. It isn't counted, since an atom had hopped or too much of the host had moved, so the form that is counted is only metastable. Deep in B the search also found a form that is 0.80 eV lower in r²SCAN+rVV10. It isn't counted, since an atom had hopped or too much of the host had moved, so the form that is counted is only metastable. Beside the wall the search also found a form that is 0.69 eV under the lowest place in r²SCAN+rVV10. It isn't counted, since an atom had hopped or too much of the host had moved.", "r²SCAN+rVV10": 0.07, "r²SCAN": 0.069, "PBEsol": 0.066, "LDA": 0.065, "HSE06": 0.063}, {"member": "ZrO₂", "note": "Deep in A the search also found a form that is 0.84 eV lower in r²SCAN+rVV10. It isn't counted, since an atom had hopped or too much of the host had moved, so the form that is counted is only metastable. Deep in B the search also found a form that is 0.84 eV lower in r²SCAN+rVV10. It isn't counted, since an atom had hopped or too much of the host had moved, so the form that is counted is only metastable.", "r²SCAN+rVV10": 0.072, "r²SCAN": 0.07, "PBEsol": 0.065, "LDA": 0.061, "HSE06": 0.063}], "agreement": {"margin": 0.02, "all methods": {"on_each_member's_sign": {"agree": 3, "disagree": 0}, "on_each_pair's_order": {"agree": 0, "disagree": 0, "too_close_to_tell": 3}}, "r²SCAN against r²SCAN+rVV10": {"on_each_member's_sign": {"agree": 3, "disagree": 0}, "on_each_pair's_order": {"agree": 0, "disagree": 0, "too_close_to_tell": 3}, "mean_difference": -0.001, "mean_absolute_difference_as_percent_of_the_mean_size": 1.4, "mean_absolute_difference_in_changes_between_members_as_percent_of_their_mean_size": null}, "PBEsol against r²SCAN+rVV10": {"on_each_member's_sign": {"agree": 3, "disagree": 0}, "on_each_pair's_order": {"agree": 0, "disagree": 0, "too_close_to_tell": 3}, "mean_difference": -0.005, "mean_absolute_difference_as_percent_of_the_mean_size": 7.1, "mean_absolute_difference_in_changes_between_members_as_percent_of_their_mean_size": null}, "LDA against r²SCAN+rVV10": {"on_each_member's_sign": {"agree": 3, "disagree": 0}, "on_each_pair's_order": {"agree": 0, "disagree": 0, "too_close_to_tell": 3}, "mean_difference": -0.00633, "mean_absolute_difference_as_percent_of_the_mean_size": 9.0, "mean_absolute_difference_in_changes_between_members_as_percent_of_their_mean_size": null}, "HSE06 against r²SCAN+rVV10": {"on_each_member's_sign": {"agree": 3, "disagree": 0}, "on_each_pair's_order": {"agree": 0, "disagree": 0, "too_close_to_tell": 3}, "mean_difference": -0.007, "mean_absolute_difference_as_percent_of_the_mean_size": 10.0, "mean_absolute_difference_in_changes_between_members_as_percent_of_their_mean_size": null}}}, {"quantity": "the barrier of the step through the defect, as the mean of its two directions, less the clean wall's, in eV", "methods_and_checks": ["Plane-wave PAW DFT at 0 K in the DFT code. The structures are r²SCAN+rVV10's, and the other methods are single points on those, scaled to their own lattices. These barriers are for a periodic cell, and none has been checked against a measurement. In AlN eight defects' effects on one changed by 100% of their mean size, on average, in a cell of twice the area."], "members": [{"member": "HfO₂", "note": "Deep in A the search also found a form that is 0.71 eV lower in r²SCAN+rVV10. It isn't counted, since an atom had hopped or too much of the host had moved, so the form that is counted is only metastable. Deep in B the search also found a form that is 0.71 eV lower in r²SCAN+rVV10. It isn't counted, since an atom had hopped or too much of the host had moved, so the form that is counted is only metastable. Switching carries one part of the defect along, and a wall that leaves it behind wasn't calculated.", "r²SCAN+rVV10": 0.053, "r²SCAN": 0.02, "PBEsol": 0.038, "LDA": 0.059, "HSE06": -0.022}, {"member": "Hf₀.₅Zr₀.₅O₂ (ordered, in planes that alternate along c)", "note": "Deep in A the search also found a form that is 0.79 eV lower in r²SCAN+rVV10. It isn't counted, since an atom had hopped or too much of the host had moved, so the form that is counted is only metastable. Deep in B the search also found a form that is 0.80 eV lower in r²SCAN+rVV10. It isn't counted, since an atom had hopped or too much of the host had moved, so the form that is counted is only metastable. Beside the wall the search also found a form that is 0.69 eV under the lowest place in r²SCAN+rVV10. It isn't counted, since an atom had hopped or too much of the host had moved. Switching carries one part of the defect along, and a wall that leaves it behind wasn't calculated.", "r²SCAN+rVV10": 0.068, "r²SCAN": 0.039, "PBEsol": 0.054, "LDA": 0.072, "HSE06": 0.002}, {"member": "ZrO₂", "note": "Deep in A the search also found a form that is 0.84 eV lower in r²SCAN+rVV10. It isn't counted, since an atom had hopped or too much of the host had moved, so the form that is counted is only metastable. Deep in B the search also found a form that is 0.84 eV lower in r²SCAN+rVV10. It isn't counted, since an atom had hopped or too much of the host had moved, so the form that is counted is only metastable. Switching carries one part of the defect along, and a wall that leaves it behind wasn't calculated.", "r²SCAN+rVV10": 0.079, "r²SCAN": 0.05, "PBEsol": 0.067, "LDA": 0.091, "HSE06": 0.007}], "agreement": {"margin": 0.02, "all methods": {"on_each_member's_sign": {"agree": 0, "disagree": 1, "too_close_to_tell": 2}, "on_each_pair's_order": {"agree": 1, "disagree": 0, "too_close_to_tell": 2}}, "r²SCAN against r²SCAN+rVV10": {"on_each_member's_sign": {"agree": 2, "disagree": 0, "too_close_to_tell": 1}, "on_each_pair's_order": {"agree": 1, "disagree": 0, "too_close_to_tell": 2}, "mean_difference": -0.0303, "mean_absolute_difference_as_percent_of_the_mean_size": 45.5, "mean_absolute_difference_in_changes_between_members_as_percent_of_their_mean_size": null}, "PBEsol against r²SCAN+rVV10": {"on_each_member's_sign": {"agree": 3, "disagree": 0}, "on_each_pair's_order": {"agree": 1, "disagree": 0, "too_close_to_tell": 2}, "mean_difference": -0.0137, "mean_absolute_difference_as_percent_of_the_mean_size": 20.5, "mean_absolute_difference_in_changes_between_members_as_percent_of_their_mean_size": null}, "LDA against r²SCAN+rVV10": {"on_each_member's_sign": {"agree": 3, "disagree": 0}, "on_each_pair's_order": {"agree": 1, "disagree": 0, "too_close_to_tell": 2}, "mean_difference": 0.00733, "mean_absolute_difference_as_percent_of_the_mean_size": 11.0, "mean_absolute_difference_in_changes_between_members_as_percent_of_their_mean_size": null}, "HSE06 against r²SCAN+rVV10": {"on_each_member's_sign": {"agree": 0, "disagree": 1, "too_close_to_tell": 2}, "on_each_pair's_order": {"agree": 1, "disagree": 0, "too_close_to_tell": 2}, "mean_difference": -0.071, "mean_absolute_difference_as_percent_of_the_mean_size": 106.5, "mean_absolute_difference_in_changes_between_members_as_percent_of_their_mean_size": null}}}, {"quantity": "the highest climb to pass the defect, in the harder direction, less the clean wall's barrier, in eV", "methods_and_checks": ["Plane-wave PAW DFT at 0 K in the DFT code. The structures are r²SCAN+rVV10's, and the other methods are single points on those, scaled to their own lattices. These barriers are for a periodic cell, and none has been checked against a measurement. In AlN eight defects' effects on one changed by 100% of their mean size, on average, in a cell of twice the area."], "members": [{"member": "HfO₂", "note": "Deep in A the search also found a form that is 0.71 eV lower in r²SCAN+rVV10. It isn't counted, since an atom had hopped or too much of the host had moved, so the form that is counted is only metastable. Deep in B the search also found a form that is 0.71 eV lower in r²SCAN+rVV10. It isn't counted, since an atom had hopped or too much of the host had moved, so the form that is counted is only metastable. Switching carries one part of the defect along, and a wall that leaves it behind wasn't calculated.", "r²SCAN+rVV10": 0.26, "r²SCAN": 0.255, "PBEsol": 0.233, "LDA": 0.231, "HSE06": 0.239}, {"member": "Hf₀.₅Zr₀.₅O₂ (ordered, in planes that alternate along c)", "note": "Deep in A the search also found a form that is 0.79 eV lower in r²SCAN+rVV10. It isn't counted, since an atom had hopped or too much of the host had moved, so the form that is counted is only metastable. Deep in B the search also found a form that is 0.80 eV lower in r²SCAN+rVV10. It isn't counted, since an atom had hopped or too much of the host had moved, so the form that is counted is only metastable. Beside the wall the search also found a form that is 0.69 eV under the lowest place in r²SCAN+rVV10. It isn't counted, since an atom had hopped or too much of the host had moved. Switching carries one part of the defect along, and a wall that leaves it behind wasn't calculated.", "r²SCAN+rVV10": 0.249, "r²SCAN": 0.245, "PBEsol": 0.227, "LDA": 0.226, "HSE06": 0.234}, {"member": "ZrO₂", "note": "Deep in A the search also found a form that is 0.84 eV lower in r²SCAN+rVV10. It isn't counted, since an atom had hopped or too much of the host had moved, so the form that is counted is only metastable. Deep in B the search also found a form that is 0.84 eV lower in r²SCAN+rVV10. It isn't counted, since an atom had hopped or too much of the host had moved, so the form that is counted is only metastable. Switching carries one part of the defect along, and a wall that leaves it behind wasn't calculated.", "r²SCAN+rVV10": 0.235, "r²SCAN": 0.232, "PBEsol": 0.213, "LDA": 0.21, "HSE06": 0.227}], "agreement": {"margin": 0.02, "all methods": {"on_each_member's_sign": {"agree": 3, "disagree": 0}, "on_each_pair's_order": {"agree": 0, "disagree": 0, "too_close_to_tell": 3}}, "r²SCAN against r²SCAN+rVV10": {"on_each_member's_sign": {"agree": 3, "disagree": 0}, "on_each_pair's_order": {"agree": 1, "disagree": 0, "too_close_to_tell": 2}, "mean_difference": -0.004, "mean_absolute_difference_as_percent_of_the_mean_size": 1.6, "mean_absolute_difference_in_changes_between_members_as_percent_of_their_mean_size": null}, "PBEsol against r²SCAN+rVV10": {"on_each_member's_sign": {"agree": 3, "disagree": 0}, "on_each_pair's_order": {"agree": 0, "disagree": 0, "too_close_to_tell": 3}, "mean_difference": -0.0237, "mean_absolute_difference_as_percent_of_the_mean_size": 9.5, "mean_absolute_difference_in_changes_between_members_as_percent_of_their_mean_size": null}, "LDA against r²SCAN+rVV10": {"on_each_member's_sign": {"agree": 3, "disagree": 0}, "on_each_pair's_order": {"agree": 1, "disagree": 0, "too_close_to_tell": 2}, "mean_difference": -0.0257, "mean_absolute_difference_as_percent_of_the_mean_size": 10.3, "mean_absolute_difference_in_changes_between_members_as_percent_of_their_mean_size": null}, "HSE06 against r²SCAN+rVV10": {"on_each_member's_sign": {"agree": 3, "disagree": 0}, "on_each_pair's_order": {"agree": 0, "disagree": 0, "too_close_to_tell": 3}, "mean_difference": -0.0147, "mean_absolute_difference_as_percent_of_the_mean_size": 5.9, "mean_absolute_difference_in_changes_between_members_as_percent_of_their_mean_size": null}}}]}